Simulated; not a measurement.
{"formula": "Fr3H2I", "space_group": "P-3m1", "property": "orbital make-up of the electronic states", "method": {"name": "r²SCAN+rVV10, with Löwdin's projections of the states", "program": "our DFT code", "known_error": "In our tests on 61 crystals, our DFT code and VASP agreed within 0.05 eV on a centre and 1 point on a share nine times in ten, but another choice of orbitals often changes a share by 10 to 60% of itself, and typically moves a centre by 0.1 eV, or by 0.3 for an early metal's d and 0.7 for a metal's p."}, "notes": ["Our DFT code projects the states on free atoms' orbitals, made orthogonal by Löwdin's method, and our own script averages over energy, so counts and shares are approximate.", "A shell's centre is the mean energy of the middle 80% of its filled states, over all its element's atoms, and its marks are the means around their 10% and 90% points. Its count includes its share of the bonds, so a formally empty shell has one too.", "Energies are from the valence-band top, and states are counted down to −12 eV, or −17 for I 5p. A shell may have gaps between its marks, so its centre is a mean and needn't be a level. Weight in a distant band can pull a mark far out, and the centre too.", "The shares of the highest filled and the lowest empty state are means over any states that are degenerate with them. Those within 0.3 eV can differ, since a flatter band nearby can outweigh that state.", "These states are calculated without spin–orbit coupling, which would split I 5p.", "The remaining notes are on the crystal's structure and ground state.", "Nearly all the compounds of Fr from which the hull is built are copies of like elements' compounds, so a missing competing phase is likelier than usual.", "The gap in r²SCAN+rVV10 is typically 20 to 30% too narrow, by our tests."], "caution": "Some of these results are doubtful; see the notes after them.", "values": {"filled_shells": {"H 1s": {"electrons_per_atom": 1.6, "centre_eV": -0.4, "lower_mark_eV": -1.3, "upper_mark_eV": -0.1}, "I 5p": {"electrons_per_atom": 5.7, "centre_eV": -1.63, "lower_mark_eV": -1.9, "upper_mark_eV": -1.2}}, "shares_within_0.3_eV_of_the_valence_band_top_percent": {"H 1s": 81, "I 5p": 3, "the rest": 16}, "shares_within_0.3_eV_of_the_conduction_band_bottom_percent": {"I 5p": 1, "H 1s": 1, "the rest": 98}, "shares_of_the_highest_filled_state_percent": {"H 1s": 85, "I 5p": 4, "the rest": 11}, "shares_of_the_lowest_empty_state_percent": {"the rest": 100}}, "structure": {"cell": {"a": 4.837, "c": 12.076}, "sites": [["Fr", "1a", 0, 0, 0], ["Fr", "2d", "1/3", "2/3", 0.2836], ["H", "2d", "1/3", "2/3", 0.8578], ["I", "1b", 0, 0, 0.5]], "relaxed_in": "r²SCAN+rVV10", "starting_structure": "a guess, made by putting other elements into another crystal's structure, with its cell estimated from like compounds, by learned potentials and a fit to DFT's volumes"}, "ground_state": {"method": "r²SCAN+rVV10", "program": "our DFT code", "energy_above_hull_meV_per_atom": 44, "magnetic_order": "none"}, "notes_on_the_results": {"notes": ["The rest of the states lies in shells that aren't named, such as most elements' outer s, or in no orbital, as between the atoms. At the conduction-band bottom it is so large that the named shells are a poor description. Most metals' empty p shells aren't projected on, so their neighbours' counts and shares take in part of that weight."]}, "run_times": {"this_property": ["Our DFT code, r²SCAN+rVV10 single point with density of states (6 atoms, 108 k-points, 845-point k-mesh for the density of states): 17 s on 16 vCPUs (Intel Xeon)."]}}